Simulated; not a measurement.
{"material": "amorphous Ge₃₇Ga₁₃S₃₇.₅Te₁₂.₅", "family": "chalcogenide glasses", "design": {"Ge": 37, "As": 0, "Sb": 0, "Si": 0, "Ga": 13, "chalcogens": {"S": 75, "Te": 25}}, "nominal_atomic_percent": {"Ge": 37, "Ga": 13, "S": 37.5, "Te": 12.5}, "method": "One small cell of this glass, which a learned potential quenched from the melt. r²SCAN-D3 in the DFT code relaxed the atoms without spin, in a cell whose volume the potential had set, and HSE06 was run on the result. A gap lies between a cell's highest filled and lowest empty levels at Γ. The gap without tail states leaves about four orbitals per hundred atoms out of each band. The formation energy is from the elements' crystals, with no correction. The quench is many orders of magnitude faster than any real melt's, and the glass has no hydrogen or pores, so a deposited film may be denser or lighter. This composition may crystallise or unmix when it is really melted. In tests r²SCAN-D3 lowered the potential's resting cells by 20 to 75 meV/atom, so the potential's structures are approximate.", "check_against_measurements": "None of these values has been checked against measurements.", "atoms_in_the_cell": {"Ga": 10, "Ge": 29, "S": 29, "Te": 10}, "shows_crystalline_order": false, "formation_energy_ev_per_atom": -0.233, "r2scan_gap_ev": 0.953, "r2scan_gap_without_tail_states_ev": 1.583, "hse06_gap_ev": 1.271, "hse06_gap_without_tail_states_ev": 1.965, "relaxation": {"converged": true, "steps": 19, "energy_change_ev": -2.223, "largest_force_left_ev_per_angstrom": 0.039}, "structure_from_the_learned_potential": {"cubic_cell_side_angstrom": 12.636, "positions_angstrom": {"Ga": [[4.049, 7.113, 2.99], [4.548, 7.139, 6.966], [1.202, 0.485, 4.261], [2.227, 1.199, 9.109], [5.286, 6.721, 10.515], [7.331, 8.505, 0.816], [3.289, 10.731, 6.762], [0.803, 2.965, 6.137], [6.68, 9.909, 10.348], [8.207, 6.801, 8.283]], "Ge": [[11.261, 10.056, 12.289], [8.848, 2.286, 4.709], [1.385, 8.795, 9.04], [5.84, 1.649, 5.728], [9.915, 12.149, 11.819], [3.774, 9.174, 0.019], [1.89, 4.988, 9.112], [4.467, 0.246, 11.537], [3.948, 10.942, 3.023], [10.186, 6.385, 2.242], [10.406, 8.265, 10.838], [1.32, 0.884, 0.876], [8.57, 4.734, 11.553], [0.689, 10.551, 10.827], [0.228, 12.56, 9.505], [11.753, 7.793, 8.839], [0.842, 3.271, 1.944], [11.224, 12.377, 7.575], [0.259, 7.118, 5.194], [7.11, 5.311, 4.714], [0.648, 8.858, 1.835], [8.56, 0.395, 9.797], [10.927, 8.327, 6.53], [9.923, 2.784, 0.91], [2.083, 5.535, 0.214], [11.685, 5.287, 9.007], [6.137, 10.131, 4.17], [4.924, 2.759, 3.496], [5.735, 0.691, 8.18]], "S": [[6.88, 10.502, 12.477], [1.713, 7.903, 12.468], [3.785, 12.125, 8.59], [2.387, 6.793, 7.702], [12.28, 0.997, 5.897], [9.232, 4.972, 9.183], [8.908, 7.292, 6.206], [4.585, 8.898, 10.239], [0.298, 12.189, 2.452], [5.037, 9.299, 6.319], [2.506, 8.729, 3.41], [8.513, 8.723, 9.546], [7.364, 3.441, 6.245], [6.011, 6.054, 8.408], [1.896, 2.729, 4.063], [4.041, 5.631, 1.352], [3.217, 12.158, 4.945], [7.155, 11.512, 8.664], [6.163, 8.101, 2.868], [2.959, 1.946, 11.103], [3.512, 5.259, 10.82], [1.178, 10.065, 7.14], [7.026, 6.624, 12.055], [7.472, 0.381, 4.819], [11.332, 3.124, 2.711], [12.497, 6.758, 2.843], [2.514, 3.028, 7.694], [9.715, 1.346, 8.083], [2.464, 11.116, 12.141]], "Te": [[11.667, 4.843, 6.233], [10.967, 5.962, 12.211], [11.799, 1.4, 11.463], [6.605, 2.152, 10.248], [10.104, 10.681, 5.863], [9.646, 9.063, 1.915], [4.303, 5.421, 4.997], [8.954, 0.334, 1.43], [7.389, 3.598, 2.573], [4.342, 0.746, 1.68]]}}, "structure_relaxed_by_dft": {"cubic_cell_side_angstrom": 12.636, "positions_angstrom": {"Ga": [[4.156, 6.849, 2.99], [4.563, 7.208, 6.995], [1.358, 0.29, 4.352], [2.176, 1.243, 9.122], [5.343, 7.005, 10.385], [7.327, 8.636, 0.672], [3.258, 10.666, 6.772], [0.936, 2.99, 6.151], [6.584, 10.029, 10.166], [8.273, 6.911, 8.136]], "Ge": [[10.888, 10.377, 12.157], [8.754, 2.009, 4.9], [1.561, 8.628, 9.3], [5.712, 1.696, 5.506], [9.719, 12.56, 11.653], [3.631, 9.722, 0.384], [2.057, 5.033, 9.178], [4.502, 0.382, 11.456], [3.943, 10.371, 3.044], [10.144, 6.623, 2.18], [10.463, 8.491, 10.595], [1.626, 0.695, 1.141], [8.605, 4.946, 11.483], [0.537, 10.492, 10.989], [0.147, 12.608, 9.685], [11.906, 7.576, 8.874], [0.554, 3.197, 1.994], [11.365, 12.356, 7.665], [0.416, 6.796, 5.306], [7.245, 5.183, 5.011], [0.675, 8.643, 2.286], [8.495, 0.467, 9.514], [11.227, 8.183, 6.575], [9.864, 3.14, 1.178], [2.11, 5.66, 12.621], [11.597, 5.034, 9.092], [6.228, 9.918, 4.146], [4.692, 2.988, 3.073], [5.642, 0.708, 7.944]], "S": [[6.879, 10.618, 12.315], [1.835, 8.084, 0.257], [3.746, 12.188, 8.555], [2.437, 6.77, 7.662], [12.583, 0.903, 6.034], [9.139, 5.052, 9.127], [9.139, 7.226, 6.105], [4.575, 9.06, 9.93], [0.586, 11.882, 2.588], [5.138, 9.338, 6.41], [2.659, 8.451, 3.72], [8.462, 8.736, 9.517], [7.29, 3.242, 6.413], [6.096, 6.148, 8.359], [1.878, 2.594, 4.011], [3.798, 5.212, 1.516], [3.376, 11.936, 4.85], [7.125, 11.554, 8.416], [6.201, 7.943, 2.686], [2.973, 2.07, 11.07], [3.77, 5.416, 10.801], [1.256, 9.973, 7.373], [6.893, 6.705, 12.084], [7.28, 0.227, 4.781], [11.261, 2.368, 2.83], [12.378, 6.489, 2.902], [2.657, 3.019, 7.677], [9.705, 1.297, 7.777], [2.199, 11.488, 12.273]], "Te": [[11.615, 4.647, 6.283], [10.849, 6.341, 12.173], [11.556, 1.714, 11.216], [6.508, 2.138, 10.072], [10.191, 10.575, 6.241], [9.712, 9.33, 1.772], [4.474, 5.379, 5.136], [8.236, 1.011, 0.797], [7.452, 3.65, 2.719], [4.388, 0.684, 1.645]]}}, "run_times": ["a learned potential's quench at 0.5 K/ps in LAMMPS, 4 melts to a run, 4 runs (400 atoms): 5,882 to 5,922 s each on 4 vCPUs (Intel Xeon).", "a learned potential's quench of 6 small cells in LAMMPS (80 atoms): 228 s on 4 vCPUs (Intel Xeon).", "r²SCAN-D3 relaxation, 6 runs (78 to 83 atoms): 117 to 250 s each on 16 vCPUs (AMD EPYC, Intel Xeon).", "r²SCAN-D3 single point, 6 runs (78 to 83 atoms): 11 to 14 s each on 16 vCPUs (AMD EPYC).", "HSE06 single point, 6 runs (78 to 83 atoms): 21 to 36 s each on 16 vCPUs (AMD EPYC)."]}